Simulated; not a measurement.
{"formula": "Rh2IrO6", "space_group": "P4_2/mnm", "property": "plasma frequency and Fermi velocity", "method": {"name": "r²SCAN", "program": "The DFT code and BoltzTraP2 26.3.1", "known_error": "In our tests on 28 metals, its plasma frequencies missed the measured ones by 13% in the median and were mostly too high, most of all in the magnets Fe and FeSn, at 1.7 and 2.6 times the measured."}, "notes": ["BoltzTraP2 interpolated the bands from 288 irreducible k-points. The sums over the Fermi surface are at 300 K, without spin–orbit coupling. The plasma frequency is Drude's, unscreened. All electrons are taken to have one mean free path λ, which isn't calculated. Correlations that make electrons heavier are left out.", "These are the figures of the magnetic order that is given, and can change much with that order.", "The remaining notes are on the crystal's structure and ground state.", "Without a U, r²SCAN can turn an insulating oxide or halide with moments into a metal.", "r²SCAN can give a metal moments that are too large, or that the real one lacks, and can choose the wrong order."], "caution": "The crystal's structure or ground state is in some doubt; see the notes after the results.", "structure": {"cell": {"a": 4.491, "c": 9.331}, "sites": [["Rh", "4e", 0, 0, 0.3334], ["Ir", "2a", 0, 0, 0], ["O", "4f", 0.3034, 0.3034, 0], ["O", "8j", 0.3087, 0.3087, 0.3343]], "relaxed_in": "r²SCAN", "starting_structure": "a guess, made by putting other elements into another crystal's structure, and relaxing or resizing it with learned potentials"}, "values": {"plasma_frequency_eV": 2.53, "rms_fermi_velocity_1e5_m_per_s": 2.43, "resistivity_times_mean_free_path_1e-16_ohm_m2": 20.1, "lowest_plasma_frequency_eV": 1.75, "highest_plasma_frequency_eV": 2.84, "resistivity_times_mean_free_path_along_best_axis_1e-16_ohm_m2": 16.5, "resistivity_times_mean_free_path_along_worst_axis_1e-16_ohm_m2": 34.9, "spin_polarisation_of_current_percent": 23}, "ground_state": {"method": "r²SCAN", "program": "dft", "energy_above_hull_meV_per_atom": 0, "magnetic_order": "ferromagnetic", "kind_of_order_is_decided_in_this_method": false}, "notes_on_the_results": {"notes": ["The plasma frequency is 2.84 eV in the ab plane and 1.75 along c, with a root mean square of 2.53.", "The resistivity times λ is 16.5 × 10⁻¹⁶ Ω m² in the ab plane and 34.9 along c, with a harmonic mean of 20.1.", "The mean plasma frequency is 1.98 eV for the majority spin and 1.57 eV for the minority spin, which add in squares. In these sums the two spins have 0.31 and 0.12 states per eV and atom, with root-mean-square velocities of 2.26 and 2.82 × 10⁵ m/s. With one relaxation time, the current's spin polarisation is 23%, in favour of the majority spin.", "The remaining notes are on the crystal's structure and ground state.", "The magnetic order is undecided, since the lowest states are too close to rank with confidence.", "The moments vanish in a run with spin–orbit coupling, so the magnetic order that is given may exist only without it."]}, "run_times": {"this_property": ["r²SCAN single point with band energies, 5 runs (18 atoms, 512 k-points, spin-polarised): from 13 s (bands at 50 k-points) to 53 s (bands at 320 k-points) on 16 vCPUs (AMD EPYC), summing to 3.2 min.", "BoltzTraP2, band interpolation and Boltzmann transport, 3 runs (18 atoms, 14 bands): from 4 s (50 irreducible k-points) to 5 s (288 irreducible k-points) on 4 vCPUs (AMD EPYC), summing to 13 s.", "Together these used 52 vCPU-minutes."]}}